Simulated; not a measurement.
{"series": "Core-level shifts of the host's atoms around a guest on a site of Y next to an interstitial O in bixbyite Y₂O₃", "what_changes": "the guest and the charge, and with them at times the shape or the kind of site", "about": "These values are gathered from the members' own records, and the series may have further members that aren't given here. A pair of members is compared in the methods that have both. The methods disagree on it if two put it in opposite orders, each by more than any stated margin, and it's otherwise too close to tell if one is within that margin. Signs are counted likewise. A percentage is null where the mean size is within the margin. Agreement between methods doesn't show that they're right.", "quantities": [{"quantity": "the O 1s shift of any O that is bonded to H, or else of the defect's own O, or else of the one whose bonds it changes most, or if our count of bonds finds none, of the one within 5.5 Å that has the largest initial-state shift, against its own site in the perfect crystal (or, if it's on none, the mean of the sites), in eV", "methods_and_checks": ["Each is a ΔSCF shift in VASP, with a whole core hole, on r²SCAN's structure in a cell of 160 sites, and is positive for a higher binding energy. A small v is a vacancy. This method missed its lab check: r²SCAN's shifts of hosts' atoms were a mean 56% off those measured for the same bonds at surfaces, at interfaces and in films, mostly too large at charged defects and too small at neutral ones, and its shifts of guests were 89% off. That of Si–H in silicon had the wrong sign, and no metal's line was checked."], "members": [{"member": "Al_Y–O_i(+2)", "note": "The O is part of the defect itself, on no site of O's own or sharing one, and has 2 O at 1.46 to 1.47 Å and 1 Al at 1.93 Å. The site of Y that holds Al is of kind 2 of 2, which has 6 O at 2.25 to 2.33 Å in the perfect crystal. With the hole the lowest empty level lies only 0.08 eV in r²SCAN and 0.05 eV in PBEsol above the highest filled one, at this k-point, and the far atoms feel only part of the charge that they do of a hole in the perfect crystal (59% in r²SCAN and 50% in PBEsol). So some charge may have fallen towards that hole, or another final state may lie close by, and this shift is less sure.", "r²SCAN": 6.58, "HSE06": 7.01, "PBEsol": 6.26}, {"member": "Al_Y–O_i(-2)", "note": "The O is part of the defect itself, on no site of O's own or sharing one, and has 1 Al at 1.75 Å and 3 Y at 2.21 to 2.22 Å. The site of Y that holds Al is of kind 2 of 2, which has 6 O at 2.25 to 2.33 Å in the perfect crystal.", "r²SCAN": -0.69, "HSE06": -0.7, "PBEsol": -0.63}, {"member": "Al_Y–O_i(0)", "note": "The O is part of the defect itself, on no site of O's own or sharing one, and has 1 O at 1.49 Å, 1 Al at 1.92 Å and 2 Y at 2.46 to 2.61 Å. The site of Y that holds Al is of kind 2 of 2, which has 6 O at 2.25 to 2.33 Å in the perfect crystal.", "r²SCAN": 2.7, "HSE06": 2.85, "PBEsol": 2.54}, {"member": "Ge_Y–O_i(+1)", "note": "The O is part of the defect itself, on no site of O's own or sharing one, and has 1 O at 1.48 Å, 1 Ge at 1.92 Å and 2 Y at 2.48 to 2.69 Å. The site of Y that holds Ge is of kind 2 of 2, which has 6 O at 2.25 to 2.33 Å in the perfect crystal.", "r²SCAN": 3.44, "HSE06": 3.58, "PBEsol": 3.27}, {"member": "Hf_Y–O_i(+1)", "note": "The O is part of the defect itself, on no site of O's own or sharing one, and has 1 O at 1.49 Å, 1 Hf at 2.13 Å and 2 Y at 2.28 to 2.45 Å. The site of Y that holds Hf is of kind 2 of 2, which has 6 O at 2.25 to 2.33 Å in the perfect crystal.", "r²SCAN": 3.23, "HSE06": 3.42, "PBEsol": 3.08}, {"member": "Hf_Y–O_i(-1)", "note": "The O is part of the defect itself, on no site of O's own or sharing one, and has 1 Hf at 2.06 Å, 3 Y at 2.26 to 2.29 Å and 4 O at 2.50 to 2.66 Å. The site of Y that holds Hf is of kind 2 of 2, which has 6 O at 2.25 to 2.33 Å in the perfect crystal.", "r²SCAN": -0.75, "HSE06": -0.76, "PBEsol": -0.66}, {"member": "Si_Y–O_i(+1)", "note": "The O is part of the defect itself, on no site of O's own or sharing one, and has 1 O at 1.47 Å, 1 Si at 1.75 Å and 2 Y at 2.62 to 2.82 Å. The site of Y that holds Si is of kind 2 of 2, which has 6 O at 2.25 to 2.33 Å in the perfect crystal. With the hole the lowest empty level lies only 0.19 eV in PBEsol above the highest filled one, at this k-point. So some charge may have fallen towards that hole, or another final state may lie close by, and this shift is less sure.", "r²SCAN": 3.83, "HSE06": 4.01, "PBEsol": 3.61}, {"member": "Si_Y–O_i(-1)", "note": "The O is part of the defect itself, on no site of O's own or sharing one, and has 1 Si at 1.63 Å and 3 Y at 2.28 to 2.30 Å. The empty site of Y is of kind 2 of 2, which has 6 O at 2.25 to 2.33 Å in the perfect crystal.", "r²SCAN": 0.62, "HSE06": 0.64, "PBEsol": 0.59}, {"member": "Zr_Y–O_i(+1)", "note": "The O is part of the defect itself, on no site of O's own or sharing one, and has 1 O at 1.48 Å, 1 Zr at 2.14 Å and 2 Y at 2.28 to 2.45 Å. The site of Y that holds Zr is of kind 2 of 2, which has 6 O at 2.25 to 2.33 Å in the perfect crystal.", "r²SCAN": 3.24, "HSE06": 3.43, "PBEsol": 3.09}, {"member": "Zr_Y–O_i(-1)", "note": "The O is part of the defect itself, on no site of O's own or sharing one, and has 1 Zr at 2.06 Å, 3 Y at 2.26 to 2.29 Å and 4 O at 2.51 to 2.65 Å. The site of Y that holds Zr is of kind 2 of 2, which has 6 O at 2.25 to 2.33 Å in the perfect crystal.", "r²SCAN": -0.73, "HSE06": -0.74, "PBEsol": -0.64}], "agreement": {"margin": 0.1, "all methods": {"on_each_member's_sign": {"agree": 10, "disagree": 0}, "on_each_pair's_order": {"agree": 41, "disagree": 0, "too_close_to_tell": 4}}, "HSE06 against r²SCAN": {"on_each_member's_sign": {"agree": 10, "disagree": 0}, "on_each_pair's_order": {"agree": 41, "disagree": 0, "too_close_to_tell": 4}, "mean_difference": 0.127, "mean_absolute_difference_as_percent_of_the_mean_size": 5.2, "mean_absolute_difference_in_changes_between_members_as_percent_of_their_mean_size": 5.4}, "PBEsol against r²SCAN": {"on_each_member's_sign": {"agree": 10, "disagree": 0}, "on_each_pair's_order": {"agree": 41, "disagree": 0, "too_close_to_tell": 4}, "mean_difference": -0.096, "mean_absolute_difference_as_percent_of_the_mean_size": 5.6, "mean_absolute_difference_in_changes_between_members_as_percent_of_their_mean_size": 5.8}}}, {"quantity": "the Y 3d shift of the defect's own Y, or else of the one whose bonds it changes most, or if our count of bonds finds none, of the one within 5.5 Å that has the largest initial-state shift, against its own site in the perfect crystal (or, if it's on none, the mean of the sites), in eV", "methods_and_checks": ["Each is a ΔSCF shift in VASP, with a whole core hole, on r²SCAN's structure in a cell of 160 sites, and is positive for a higher binding energy. A small v is a vacancy. This method missed its lab check: r²SCAN's shifts of hosts' atoms were a mean 56% off those measured for the same bonds at surfaces, at interfaces and in films, mostly too large at charged defects and too small at neutral ones, and its shifts of guests were 89% off. That of Si–H in silicon had the wrong sign, and no metal's line was checked."], "members": [{"member": "Al_Y–O_i(+2)", "note": "The Y is on or near a site of its own, 3.6 Å from the nearest part of the defect, and has 6 O at 2.19 to 2.69 Å. It was chosen for its initial-state shift. The site of Y that holds Al is of kind 2 of 2, which has 6 O at 2.25 to 2.33 Å in the perfect crystal.", "r²SCAN": 0.88, "HSE06": 0.93, "PBEsol": 0.85}, {"member": "Al_Y–O_i(-2)", "note": "The Y is on or near a site of its own, 2.2 Å from the nearest part of the defect, and has 7 O at 2.22 to 2.52 Å. The site of Y that holds Al is of kind 2 of 2, which has 6 O at 2.25 to 2.33 Å in the perfect crystal.", "r²SCAN": -0.48, "HSE06": -0.5, "PBEsol": -0.47}, {"member": "Al_Y–O_i(0)", "note": "The Y is on or near a site of its own, 2.5 Å from the nearest part of the defect, and has 7 O at 2.23 to 2.46 Å. The site of Y that holds Al is of kind 2 of 2, which has 6 O at 2.25 to 2.33 Å in the perfect crystal. Another Y's initial-state shift in r²SCAN is the other way, +0.24 eV against this one's -0.06.", "r²SCAN": -0.06, "HSE06": -0.06, "PBEsol": -0.08}, {"member": "Ge_Y–O_i(+1)", "note": "The Y is on or near a site of its own, 2.7 Å from the nearest part of the defect, and has 7 O at 2.18 to 2.69 Å. The site of Y that holds Ge is of kind 2 of 2, which has 6 O at 2.25 to 2.33 Å in the perfect crystal.", "r²SCAN": 0.28, "HSE06": 0.29, "PBEsol": 0.26}, {"member": "Hf_Y–O_i(+1)", "note": "The Y is on or near a site of its own, 2.5 Å from the nearest part of the defect, and has 7 O at 2.24 to 2.51 Å. The site of Y that holds Hf is of kind 2 of 2, which has 6 O at 2.25 to 2.33 Å in the perfect crystal.", "r²SCAN": 0.6, "HSE06": 0.63, "PBEsol": 0.55}, {"member": "Hf_Y–O_i(-1)", "note": "The Y is on or near a site of its own, 2.3 Å from the nearest part of the defect, and has 7 O at 2.24 to 2.46 Å. The site of Y that holds Hf is of kind 2 of 2, which has 6 O at 2.25 to 2.33 Å in the perfect crystal.", "r²SCAN": -0.33, "HSE06": -0.36, "PBEsol": -0.31}, {"member": "Si_Y–O_i(+1)", "note": "The Y is on or near a site of its own, 2.6 Å from the nearest part of the defect, and has 7 O at 2.23 to 2.62 Å. The site of Y that holds Si is of kind 2 of 2, which has 6 O at 2.25 to 2.33 Å in the perfect crystal.", "r²SCAN": 0.38, "HSE06": 0.4, "PBEsol": 0.35}, {"member": "Si_Y–O_i(-1)", "note": "The Y is on or near a site of its own, 2.3 Å from the nearest part of the defect, and has 7 O at 2.23 to 2.77 Å. The empty site of Y is of kind 2 of 2, which has 6 O at 2.25 to 2.33 Å in the perfect crystal. Another Y's initial-state shift in r²SCAN is the other way, -0.62 eV against this one's +0.13.", "r²SCAN": 0.09, "HSE06": 0.1, "PBEsol": 0.07}, {"member": "Zr_Y–O_i(+1)", "note": "The Y is on or near a site of its own, 2.4 Å from the nearest part of the defect, and has 7 O at 2.24 to 2.50 Å. The site of Y that holds Zr is of kind 2 of 2, which has 6 O at 2.25 to 2.33 Å in the perfect crystal.", "r²SCAN": 0.58, "HSE06": 0.62, "PBEsol": 0.54}, {"member": "Zr_Y–O_i(-1)", "note": "The Y is on or near a site of its own, 2.3 Å from the nearest part of the defect, and has 7 O at 2.25 to 2.45 Å. The site of Y that holds Zr is of kind 2 of 2, which has 6 O at 2.25 to 2.33 Å in the perfect crystal.", "r²SCAN": -0.32, "HSE06": -0.35, "PBEsol": -0.31}], "agreement": {"margin": 0.1, "all methods": {"on_each_member's_sign": {"agree": 8, "disagree": 0, "too_close_to_tell": 2}, "on_each_pair's_order": {"agree": 42, "disagree": 0, "too_close_to_tell": 3}}, "HSE06 against r²SCAN": {"on_each_member's_sign": {"agree": 8, "disagree": 0, "too_close_to_tell": 2}, "on_each_pair's_order": {"agree": 42, "disagree": 0, "too_close_to_tell": 3}, "mean_difference": 0.008, "mean_absolute_difference_as_percent_of_the_mean_size": 6.0, "mean_absolute_difference_in_changes_between_members_as_percent_of_their_mean_size": 6.1}, "PBEsol against r²SCAN": {"on_each_member's_sign": {"agree": 8, "disagree": 0, "too_close_to_tell": 2}, "on_each_pair's_order": {"agree": 42, "disagree": 0, "too_close_to_tell": 3}, "mean_difference": -0.017, "mean_absolute_difference_as_percent_of_the_mean_size": 6.2, "mean_absolute_difference_in_changes_between_members_as_percent_of_their_mean_size": 4.9}}}]}